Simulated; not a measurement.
{"formula": "Cs2NaCmBr6", "space_group": "Fm-3m", "property": "a calculation that gave no result", "of": {"calculation": "magnetocrystalline anisotropy", "settings": {"functional": "r2SCAN", "self-consistent": true}}, "method": {"name": "magnetocrystalline anisotropy, for the crystal as relaxed in r²SCAN+rVV10", "program": "dft"}, "notes": ["The remaining notes are on the crystal's structure and ground state.", "Nearly all the compounds of Cm from which the hull is built are copies of like elements' compounds, so a missing competing phase is likelier than usual.", "The gap of a halide in r²SCAN+rVV10 is typically 25 to 35% too narrow, by our tests.", "With spin–orbit coupling a gap in r²SCAN+rVV10 is usually too narrow, so it needn't be nearer the real one than the gap without.", "r²SCAN+rVV10 can choose the wrong magnetic order, or give one to a crystal that really has none."], "caution": "The crystal's structure or ground state is in some doubt; see the notes after the results.", "structure": {"cell": {"a": 11.319}, "sites": [["Cs", "8c", 0.25, 0.25, 0.25], ["Na", "4a", 0, 0, 0], ["Cm", "4b", 0.5, 0.5, 0.5], ["Br", "24e", 0.2504, 0, 0]], "relaxed_in": "r²SCAN+rVV10", "starting_structure": "a guess, made by putting other elements into another crystal's structure, with its cell estimated from like compounds, by learned potentials and a fit to DFT's volumes"}, "ground_state": {"method": "r²SCAN+rVV10", "program": "dft", "energy_above_hull_meV_per_atom": 0, "magnetic_order": "ferromagnetic", "kind_of_order_is_decided_in_this_method": false}, "notes_on_the_results": {"notes": ["The anisotropy is not settled, since it is cubic, and a 5f shell with a moment can give it a huge anisotropy of fourth order, which isn't calculated. The finest k-mesh has 27 points, with 197 empty bands and a smearing of 0.05 eV. By its cubic symmetry the crystal has no anisotropy of second order.", "The remaining notes are on the crystal's structure and ground state.", "The magnetic order is undecided, since the lowest states are too close to rank with confidence. The spins lie 8.0 Å or more apart and hardly couple, so they would be paramagnetic at all but the lowest temperatures.", "The gap depends on the order: in r²SCAN+rVV10 and on the same k-points, another state, with opposed spins and no net moment, has a gap that is 0.08 eV wider."]}, "run_times": {"this_calculation": ["r²SCAN single point with force-theorem magnetic anisotropy (10 atoms, 3×3×3 k-mesh, spin-polarised): 51 s on 4 vCPUs (Intel Xeon)."]}}